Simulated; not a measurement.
{"material": "Fm-3m AgBr(110) on Pmc2₁ AlInN₂(100) [wurtzite (11-20)]", "family": "junctions of semiconductors and insulators", "design": {"substrate": "AlInN2", "film": "AgBr", "fit": 1}, "method": "One abrupt interface between two stoichiometric slabs in vacuum, at 0 K, with the film strained to the substrate. Indices are on the axes of each space group's standard setting. Each crystal was relaxed beforehand in r²SCAN+rVV10 in VASP. The learned potential PET-MAD ranked its faces and endings, and with D3 chose the arrangement, and but for magnetic metals and some other magnets set the film's thinning and inner displacements and each slab's far face, which DFT holds as they are. r²SCAN+rVV10 in our DFT code (PAW, 480 eV, dipole correction) relaxed up to 6 Å on each side of the interface, and the same atoms of each slab alone, for up to three pairs of endings. The values are those of the pair with the highest work of separation less the cost of its two cuts, which is the potential's less what the bare slabs gain in DFT. Band edges are those of the unstrained bulk crystals in HSE06, plus any spin–orbit shift from r²SCAN in VASP, lined up by the atoms' potentials in each slab's middle, and followed to the interface along any field there.", "check_against_measurements": {"summary": "The valence offsets were compared with published measurements on 103 pairs, whatever face was measured, and the conduction offsets on 40, many of them derived from measured gaps. They were 0.91 and 0.93 eV off (root mean square). Half of the valence offsets were within 0.38 eV, but 19 missed by over 1 eV, and the worst by 3.9 eV. Sorted afterwards, those with a face that is said to be made neutral by a partly filled plane, or with a warning of a field, did no better than predicting no change, and those with a gap of over 6 eV were about 1.2 eV off. The work and the dipole are unchecked. About a fifth of the library was added after this comparison: most of its magnets, ordered alloys and semimetals, every crystal of over 24 atoms, and those with Pr, Nd or a noble gas.", "properties": {"valence offset": {"bar": "missed, with a mean error in a change of 0.92 eV, against a bar of 0.35 and 1.76 for predicting no change", "least_change_taken_as_resolved": "0.95 eV"}, "conduction offset": {"bar": "missed, with a mean error in a change of 0.70 eV, against a bar of 0.35 and 1.42 for predicting no change", "least_change_taken_as_resolved": "0.95 eV"}}}, "known_limit": "Our DFT code often warns that a k-mesh, which is shifted off Γ, lacks the crystal's symmetry. For 107 bulk crystals with that warning, the HSE06 gaps were within 0.1 eV of VASP's. Its effect on the slabs is untested.", "warnings": ["Under this face, AlInN₂'s ordered cell has planes with unlike shares of In and Al, where a random alloy's are alike. So its bare levels and the values belong to this ordering and ending, and needn't be the alloy's.", "AlInN₂ is a small ordered cell, which stands for a crystal whose mixed atoms are usually disordered. Its gap and band edges may differ from a random one's by a few tenths of an eV.", "Nothing tests how far the two crystals would react in time, or whether this interface could be grown. Other faces, endings or oxygen contents can give very different values."], "caution": "Some of these results are doubtful; see the notes after them.", "substrate": {"formula": "AlInN2", "space_group": "Pmc2_1", "lattice_lengths_A": [3.288, 5.762, 5.368], "face": "(100)", "cells_in_the_ending": 1, "outer_planes_before_relaxing": "Al₂N₂, In₂N₂ at 1.6 Å", "on_the_relaxed_bare_face": "each element's outermost atom lies at a depth of 0.0 Å for N, 0.3 Å for Al and 1.6 Å for In", "hse06_gap_eV": 2.51, "r2scan_rvv10_gap_without_spin_orbit_coupling_eV": 1.75, "spin_orbit_coupling_included": true, "bare_ionisation_energy_eV": 6.79, "bare_electron_affinity_eV": 4.28}, "film": {"formula": "AgBr", "space_group": "Fm-3m", "lattice_lengths_A": [5.74, 5.74, 5.74], "face": "(110)", "cells_in_the_ending": 1, "outer_planes_before_relaxing": "AgBr, AgBr at 2.0 Å", "on_the_relaxed_bare_face": "each element's outermost atom lies at a depth of 0.0 Å for Br and 0.8 Å for Ag", "note": "The lattice lengths are the unstrained crystal's, and the bare levels the strained film's.", "hse06_gap_eV": 1.94, "r2scan_rvv10_gap_without_spin_orbit_coupling_eV": 1.24, "spin_orbit_coupling_included": true, "bare_ionisation_energy_eV": 6.61, "bare_electron_affinity_eV": 4.66}, "fit": "4 cells of AgBr(110) on 3 of AlInN₂(100), with [001] along [010], in 92.8 Å² and 232 atoms; the film is strained by +0.4% and −0.8% in the plane and +0.5% along its normal", "values": {"valence_offset_eV": 0.18, "conduction_offset_eV": -0.39, "work_of_separation_J_per_m2": 1.15, "shortest_distance_across_A": 2.22, "interface_dipole_eV": -0.01, "alignment": "straddling (type I), with the lower conduction edge in AgBr and the higher valence edge in AgBr"}, "standard_errors": {"valence_offset_eV": 0.1, "conduction_offset_eV": 0.1, "interface_dipole_eV": 0.44, "shortest_distance_across_A": 0.03}, "definitions": {"valence_offset_eV": "The film's valence edge less the substrate's.", "conduction_offset_eV": "The film's conduction edge less the substrate's.", "work_of_separation_J_per_m2": "The energy to part the interface into two relaxed slabs, with the film still strained.", "shortest_distance_across_A": "The shortest distance between an atom of the substrate and one of the film.", "interface_dipole_eV": "How far joining raises the film's levels against the substrate's, from where a common vacuum level puts them.", "standard_errors": "Rough allowances for tied endings, a field in a slab, charge in r²SCAN's bands or a semimetal's gap on the k-mesh. They aren't statistical, and leave out the method's own error."}, "search": ["the learned potential PET-MAD, with D3's dispersion, relaxed 32 placings of 2 pairs of endings, and has a work of separation of 1.15 J/m² for this one", "AlInN₂ ends, before relaxing and in one cell of its face, in Al₂N₂, In₂N₂ at 1.6 Å", "AgBr ends, before relaxing and in one cell of its face, in AgBr, AgBr at 2.0 Å", "AlInN₂'s indices are on its ordered cell's axes, and its (100) is the (11-20) face of its parent wurtzite"], "other_endings": ["in the same DFT with AlInN₂ ending in In₂N₂, Al₂N₂ at 1.6 Å, which ranks 0.00 J/m² behind: valence offset −0.02 eV, conduction offset −0.59 eV, dipole +0.87 eV and work of separation 1.15 J/m², with a bare ionisation energy of 5.72 eV for AlInN₂ and Ag–N nearest across (its joined cell's furthest atom, of Ag, moved 1.76 Å; less sure, for a rearranged joined cell)", "another pair of endings ties with the first, in this ranking or in the potential's alone, so its values could have come first"], "bonding": "shortest distance across 2.22 Å (Ag–N, the film's atom first); contacts within 1.17 times their covalent radii and 0.7 Å of both atoms' shortest: Ag–N 4.3 per nm² at 2.22–2.25 Å, Br–Al 4.3 per nm² at 2.56–2.59 Å, Ag–Al 1.1 per nm² at 2.94 Å", "structure": {"cell_A": [[0.0, 5.762, 0.0], [-16.105, 0.0, 0.0], [0.0, 0.0, 53.76]], "symbols": "In In N N Al Al N N In In N N Al Al N N In In N N Al Al N N In In N N Al Al N N In In N N Al Al N N In In N N Al Al N N In In N N Al Al N N In In N N Al Al N N In In N N Al Al N N In In N N Al Al N N In In N N Al Al N N In In N N Al Al N N In In N N Al Al N N In In N N Al Al N N In In N N Al Al N N In In N N Al Al N N In In N N Al Al N N In In N N Al Al N N Ag Br Ag Br Ag Br Ag Br Ag Br Ag Br Ag Br Ag Br Ag Br Ag Br Ag Br Ag Br Ag Br Ag Br Ag Br Ag Br Ag Br Ag Br Ag Br Ag Br Ag Br Ag Br Ag Br Ag Br Ag Br Ag Br Ag Br Ag Br Ag Br Ag Br Ag Br Ag Br Ag Br Ag Br Ag Br Ag Br Ag Br Ag Br Ag Br Ag Br Ag Br Ag Br Ag Br Ag Br", "substrate_atoms": 144, "positions_from_the_learned_potential_A": [[-10.67, 4.85, 6.68], [-7.98, 0.91, 6.68], [-8.61, 4.69, 6.64], [-5.93, 1.07, 6.64], [-8.06, 3.81, 8.2], [-10.75, 1.95, 8.2], [-6.18, 3.65, 8.19], [-8.87, 2.11, 8.19], [-10.75, 4.75, 9.87], [-8.06, 1.01, 9.87], [-8.56, 4.67, 9.87], [-5.88, 1.1, 9.87], [-8.04, 3.81, 11.5], [-10.73, 1.96, 11.5], [-6.16, 3.65, 11.5], [-8.85, 2.11, 11.5], [-10.73, 4.75, 13.15], [-8.05, 1.01, 13.15], [-8.55, 4.67, 13.15], [-5.87, 1.09, 13.15], [-8.04, 3.81, 14.79], [-10.73, 1.96, 14.79], [-6.16, 3.65, 14.79], [-8.85, 2.11, 14.79], [-10.73, 4.75, 16.43], [-8.05, 1.01, 16.43], [-8.55, 4.67, 16.43], [-5.87, 1.09, 16.43], [-8.04, 3.81, 18.08], [-10.73, 1.96, 18.08], [-6.16, 3.65, 18.08], [-8.85, 2.11, 18.08], [-10.73, 4.75, 19.72], [-8.05, 1.01, 19.72], [-8.55, 4.67, 19.72], [-5.87, 1.09, 19.72], [-8.04, 3.8, 21.33], [-10.71, 1.95, 21.34], [-6.15, 3.67, 21.39], [-8.83, 2.1, 21.37], [-10.75, 4.73, 23.1], [-8.06, 1.0, 23.07], [-8.58, 4.71, 22.94], [-5.88, 1.09, 22.97], [-7.98, 3.64, 24.32], [-10.68, 2.03, 24.44], [-6.21, 3.65, 24.66], [-8.91, 2.17, 24.58], [-5.3, 4.85, 6.68], [-2.61, 0.91, 6.68], [-3.24, 4.69, 6.64], [-0.56, 1.07, 6.64], [-2.69, 3.81, 8.2], [-5.38, 1.95, 8.2], [-0.81, 3.65, 8.19], [-3.5, 2.11, 8.19], [-5.38, 4.75, 9.87], [-2.69, 1.01, 9.87], [-3.19, 4.67, 9.87], [-0.51, 1.1, 9.87], [-2.67, 3.81, 11.5], [-5.36, 1.96, 11.5], [-0.8, 3.65, 11.5], [-3.48, 2.11, 11.5], [-5.36, 4.75, 13.15], [-2.68, 1.01, 13.15], [-3.18, 4.67, 13.15], [-0.5, 1.09, 13.15], [-2.67, 3.81, 14.79], [-5.36, 1.96, 14.79], [-0.8, 3.65, 14.79], [-3.48, 2.11, 14.79], [-5.36, 4.75, 16.43], [-2.68, 1.01, 16.43], [-3.18, 4.67, 16.43], [-0.5, 1.09, 16.43], [-2.67, 3.81, 18.08], [-5.36, 1.96, 18.08], [-0.8, 3.65, 18.08], [-3.48, 2.11, 18.08], [-5.36, 4.75, 19.72], [-2.68, 1.01, 19.72], [-3.18, 4.67, 19.72], [-0.5, 1.09, 19.72], [-2.66, 3.81, 21.34], [-5.35, 1.97, 21.35], [-0.78, 3.67, 21.37], [-3.46, 2.1, 21.39], [-5.37, 4.78, 23.07], [-2.7, 1.02, 23.09], [-3.21, 4.71, 22.96], [-0.53, 1.05, 22.94], [-2.64, 3.73, 24.44], [-5.37, 2.03, 24.51], [-0.86, 3.59, 24.58], [-3.56, 2.16, 24.69], [-16.03, 4.85, 6.68], [-13.35, 0.91, 6.68], [-13.98, 4.69, 6.64], [-11.29, 1.07, 6.64], [-13.43, 3.81, 8.2], [-0.01, 1.95, 8.2], [-11.55, 3.65, 8.19], [-14.24, 2.11, 8.19], [-0.01, 4.75, 9.87], [-13.43, 1.01, 9.87], [-13.93, 4.67, 9.87], [-11.25, 1.1, 9.87], [-13.41, 3.81, 11.5], [-16.09, 1.96, 11.5], [-11.53, 3.65, 11.5], [-14.22, 2.11, 11.5], [-16.1, 4.75, 13.15], [-13.42, 1.01, 13.15], [-13.92, 4.67, 13.15], [-11.24, 1.09, 13.15], [-13.41, 3.81, 14.79], [-16.09, 1.96, 14.79], [-11.53, 3.65, 14.79], [-14.22, 2.11, 14.79], [-16.1, 4.75, 16.43], [-13.42, 1.01, 16.43], [-13.92, 4.67, 16.43], [-11.24, 1.09, 16.43], [-13.41, 3.81, 18.08], [-16.09, 1.96, 18.08], [-11.53, 3.65, 18.08], [-14.22, 2.11, 18.08], [-16.1, 4.75, 19.72], [-13.42, 1.01, 19.72], [-13.92, 4.67, 19.72], [-11.24, 1.09, 19.72], [-13.4, 3.79, 21.35], [-16.09, 1.96, 21.33], [-11.51, 3.66, 21.39], [-14.2, 2.09, 21.39], [-0.01, 4.76, 23.07], [-13.42, 0.98, 23.07], [-13.94, 4.67, 22.97], [-11.26, 1.05, 22.96], [-13.43, 3.72, 24.51], [-16.03, 2.11, 24.32], [-11.62, 3.59, 24.68], [-14.27, 2.1, 24.66], [-6.67, 2.86, 46.74], [-6.65, 5.74, 47.12], [-8.66, 5.74, 45.16], [-8.68, 2.86, 44.87], [-6.67, 2.85, 42.84], [-6.66, 5.74, 42.95], [-8.68, 5.72, 40.87], [-8.68, 2.84, 40.87], [-6.66, 2.84, 38.83], [-6.66, 5.72, 38.83], [-8.68, 5.72, 36.79], [-8.68, 2.84, 36.79], [-6.66, 2.84, 34.75], [-6.66, 5.72, 34.75], [-8.68, 5.72, 32.71], [-8.68, 2.84, 32.71], [-6.89, 2.91, 30.6], [-6.69, 0.05, 30.64], [-8.62, 0.86, 28.7], [-8.55, 3.63, 28.26], [-5.76, 3.9, 26.81], [-6.48, 0.84, 26.46], [-10.69, 2.86, 46.74], [-10.68, 5.74, 47.12], [-12.69, 5.74, 45.16], [-12.71, 2.86, 44.87], [-10.69, 2.85, 42.84], [-10.68, 5.74, 42.95], [-12.7, 5.72, 40.87], [-12.7, 2.84, 40.87], [-10.69, 2.84, 38.83], [-10.69, 5.72, 38.83], [-12.7, 5.72, 36.79], [-12.7, 2.84, 36.79], [-10.69, 2.84, 34.75], [-10.69, 5.72, 34.75], [-12.7, 5.72, 32.71], [-12.7, 2.84, 32.71], [-10.24, 2.79, 30.4], [-10.66, 5.74, 30.65], [-12.71, 5.62, 28.57], [-12.67, 2.84, 29.01], [-10.76, 3.8, 26.72], [-10.81, 0.77, 26.7], [-14.72, 2.86, 46.74], [-14.71, 5.74, 47.12], [-0.61, 5.74, 45.16], [-0.63, 2.86, 44.87], [-14.72, 2.85, 42.84], [-14.71, 5.74, 42.95], [-0.62, 5.72, 40.87], [-0.62, 2.84, 40.87], [-14.71, 2.84, 38.83], [-14.71, 5.72, 38.83], [-0.62, 5.72, 36.79], [-0.62, 2.84, 36.79], [-14.71, 2.84, 34.75], [-14.71, 5.72, 34.75], [-0.62, 5.72, 32.71], [-0.62, 2.84, 32.71], [-14.9, 2.77, 30.65], [-14.73, 5.65, 30.63], [-0.61, 4.86, 28.72], [-0.49, 2.11, 28.29], [-13.79, 1.84, 26.81], [-14.53, 4.91, 26.47], [-2.64, 2.86, 46.74], [-2.63, 5.74, 47.12], [-4.64, 5.74, 45.16], [-4.65, 2.86, 44.87], [-2.64, 2.85, 42.84], [-2.63, 5.74, 42.95], [-4.65, 5.72, 40.87], [-4.65, 2.84, 40.87], [-2.64, 2.84, 38.83], [-2.64, 5.72, 38.83], [-4.65, 5.72, 36.79], [-4.65, 2.84, 36.79], [-2.64, 2.84, 34.75], [-2.64, 5.72, 34.75], [-4.65, 5.72, 32.71], [-4.65, 2.84, 32.71], [-2.23, 2.91, 30.43], [-2.61, 5.73, 30.65], [-4.69, 0.1, 28.59], [-4.63, 2.87, 29.0], [-2.55, 1.92, 26.64], [-2.79, 4.97, 26.7]], "relaxed_positions_A": [[-10.67, 4.85, 6.68], [-7.98, 0.91, 6.68], [-8.61, 4.69, 6.64], [-5.93, 1.07, 6.64], [-8.06, 3.81, 8.2], [-10.75, 1.95, 8.2], [-6.18, 3.65, 8.19], [-8.87, 2.11, 8.19], [-10.75, 4.75, 9.87], [-8.06, 1.01, 9.87], [-8.56, 4.67, 9.87], [-5.88, 1.1, 9.87], [-8.04, 3.81, 11.5], [-10.73, 1.96, 11.5], [-6.16, 3.65, 11.5], [-8.85, 2.11, 11.5], [-10.73, 4.75, 13.15], [-8.05, 1.01, 13.15], [-8.55, 4.67, 13.15], [-5.87, 1.09, 13.15], [-8.04, 3.81, 14.79], [-10.73, 1.96, 14.79], [-6.16, 3.65, 14.79], [-8.85, 2.11, 14.79], [-10.73, 4.75, 16.43], [-8.05, 1.01, 16.43], [-8.55, 4.67, 16.43], [-5.87, 1.09, 16.43], [-8.04, 3.81, 18.08], [-10.73, 1.96, 18.08], [-6.16, 3.65, 18.08], [-8.85, 2.11, 18.08], [-10.73, 4.75, 19.72], [-8.05, 1.01, 19.72], [-8.55, 4.67, 19.72], [-5.87, 1.09, 19.72], [-8.04, 3.8, 21.33], [-10.71, 1.95, 21.35], [-6.15, 3.67, 21.39], [-8.83, 2.1, 21.37], [-10.76, 4.73, 23.11], [-8.06, 1.01, 23.07], [-8.58, 4.71, 22.95], [-5.88, 1.09, 22.97], [-7.98, 3.65, 24.34], [-10.68, 2.04, 24.46], [-6.21, 3.65, 24.67], [-8.91, 2.18, 24.59], [-5.3, 4.85, 6.68], [-2.61, 0.91, 6.68], [-3.24, 4.69, 6.64], [-0.56, 1.07, 6.64], [-2.69, 3.81, 8.2], [-5.38, 1.95, 8.2], [-0.81, 3.65, 8.19], [-3.5, 2.11, 8.19], [-5.38, 4.75, 9.87], [-2.69, 1.01, 9.87], [-3.19, 4.67, 9.87], [-0.51, 1.1, 9.87], [-2.67, 3.81, 11.5], [-5.36, 1.96, 11.5], [-0.8, 3.65, 11.5], [-3.48, 2.11, 11.5], [-5.36, 4.75, 13.15], [-2.68, 1.01, 13.15], [-3.18, 4.67, 13.15], [-0.5, 1.09, 13.15], [-2.67, 3.81, 14.79], [-5.36, 1.96, 14.79], [-0.8, 3.65, 14.79], [-3.48, 2.11, 14.79], [-5.36, 4.75, 16.43], [-2.68, 1.01, 16.43], [-3.18, 4.67, 16.43], [-0.5, 1.09, 16.43], [-2.67, 3.81, 18.08], [-5.36, 1.96, 18.08], [-0.8, 3.65, 18.08], [-3.48, 2.11, 18.08], [-5.36, 4.75, 19.72], [-2.68, 1.01, 19.72], [-3.18, 4.67, 19.72], [-0.5, 1.09, 19.72], [-2.66, 3.81, 21.35], [-5.35, 1.97, 21.35], [-0.78, 3.66, 21.37], [-3.46, 2.1, 21.39], [-5.36, 4.78, 23.08], [-2.71, 1.03, 23.11], [-3.2, 4.71, 22.97], [-0.53, 1.05, 22.95], [-2.63, 3.72, 24.46], [-5.37, 2.04, 24.51], [-0.86, 3.59, 24.59], [-3.57, 2.17, 24.71], [-16.03, 4.85, 6.68], [-13.35, 0.91, 6.68], [-13.98, 4.69, 6.64], [-11.29, 1.07, 6.64], [-13.43, 3.81, 8.2], [-0.01, 1.95, 8.2], [-11.55, 3.65, 8.19], [-14.24, 2.11, 8.19], [-0.01, 4.75, 9.87], [-13.43, 1.01, 9.87], [-13.93, 4.67, 9.87], [-11.25, 1.1, 9.87], [-13.41, 3.81, 11.5], [-16.09, 1.96, 11.5], [-11.53, 3.65, 11.5], [-14.22, 2.11, 11.5], [-16.1, 4.75, 13.15], [-13.42, 1.01, 13.15], [-13.92, 4.67, 13.15], [-11.24, 1.09, 13.15], [-13.41, 3.81, 14.79], [-16.09, 1.96, 14.79], [-11.53, 3.65, 14.79], [-14.22, 2.11, 14.79], [-16.1, 4.75, 16.43], [-13.42, 1.01, 16.43], [-13.92, 4.67, 16.43], [-11.24, 1.09, 16.43], [-13.41, 3.81, 18.08], [-16.09, 1.96, 18.08], [-11.53, 3.65, 18.08], [-14.22, 2.11, 18.08], [-16.1, 4.75, 19.72], [-13.42, 1.01, 19.72], [-13.92, 4.67, 19.72], [-11.24, 1.09, 19.72], [-13.4, 3.79, 21.35], [-16.09, 1.96, 21.33], [-11.51, 3.66, 21.4], [-14.21, 2.09, 21.39], [-0.01, 4.76, 23.07], [-13.42, 0.98, 23.08], [-13.94, 4.67, 22.97], [-11.26, 1.05, 22.97], [-13.43, 3.72, 24.51], [-16.04, 2.11, 24.34], [-11.63, 3.59, 24.7], [-14.27, 2.1, 24.67], [-6.66, 2.87, 46.71], [-6.65, 5.75, 47.09], [-8.66, 5.75, 45.14], [-8.68, 2.87, 44.85], [-6.66, 2.86, 42.82], [-6.65, 5.74, 42.93], [-8.67, 5.73, 40.84], [-8.67, 2.85, 40.84], [-6.66, 2.85, 38.8], [-6.66, 5.73, 38.8], [-8.67, 5.73, 36.76], [-8.67, 2.85, 36.76], [-6.66, 2.85, 34.73], [-6.66, 5.73, 34.73], [-8.67, 5.73, 32.69], [-8.67, 2.85, 32.69], [-6.84, 2.97, 30.63], [-6.7, 0.09, 30.61], [-8.62, 0.82, 28.64], [-8.58, 3.6, 28.26], [-5.78, 3.95, 26.83], [-6.49, 0.84, 26.48], [-10.69, 2.87, 46.71], [-10.68, 5.75, 47.09], [-12.69, 5.75, 45.14], [-12.7, 2.87, 44.85], [-10.69, 2.86, 42.82], [-10.68, 5.74, 42.93], [-12.7, 5.73, 40.84], [-12.7, 2.85, 40.84], [-10.68, 2.85, 38.8], [-10.68, 5.73, 38.8], [-12.7, 5.73, 36.76], [-12.7, 2.85, 36.76], [-10.68, 2.85, 34.73], [-10.68, 5.73, 34.73], [-12.7, 5.73, 32.69], [-12.7, 2.85, 32.69], [-10.27, 2.83, 30.43], [-10.66, 5.77, 30.64], [-12.69, 5.6, 28.59], [-12.68, 2.82, 29.0], [-10.96, 3.77, 26.85], [-10.77, 0.74, 26.69], [-14.72, 2.87, 46.71], [-14.7, 5.75, 47.09], [-0.61, 5.75, 45.14], [-0.62, 2.87, 44.85], [-14.72, 2.86, 42.82], [-14.71, 5.74, 42.93], [-0.62, 5.73, 40.84], [-0.62, 2.85, 40.84], [-14.71, 2.85, 38.8], [-14.71, 5.73, 38.8], [-0.62, 5.73, 36.76], [-0.62, 2.85, 36.76], [-14.71, 2.85, 34.73], [-14.71, 5.73, 34.73], [-0.62, 5.73, 32.69], [-0.62, 2.85, 32.69], [-14.86, 2.72, 30.67], [-14.75, 5.61, 30.61], [-0.59, 4.93, 28.64], [-0.52, 2.15, 28.31], [-13.81, 1.8, 26.82], [-14.54, 4.9, 26.5], [-2.64, 2.87, 46.71], [-2.62, 5.75, 47.09], [-4.63, 5.75, 45.14], [-4.65, 2.87, 44.85], [-2.64, 2.86, 42.82], [-2.63, 5.74, 42.93], [-4.65, 5.73, 40.84], [-4.65, 2.85, 40.84], [-2.63, 2.85, 38.8], [-2.63, 5.73, 38.8], [-4.65, 5.73, 36.76], [-4.65, 2.85, 36.76], [-2.63, 2.85, 34.73], [-2.63, 5.73, 34.73], [-4.65, 5.73, 32.69], [-4.65, 2.85, 32.69], [-2.29, 2.86, 30.47], [-2.61, 5.7, 30.64], [-4.65, 0.13, 28.59], [-4.64, 2.89, 28.99], [-2.77, 1.95, 26.79], [-2.75, 4.98, 26.71]], "largest_force_eV_per_A": 0.042}, "notes_on_the_results": {"warnings": ["The joined cell has rearranged, moving an atom of Ag in AgBr by 1.4 Å, and another search could end elsewhere."]}, "run_times": ["structure search with the learned potential PET-MAD and D3 (232 atoms): 746 s on 16 vCPUs (AMD EPYC).", "r²SCAN+rVV10 potentials and edges of a bulk crystal in our DFT code, 2 runs (2 to 8 atoms): 5 s each on 16 vCPUs (AMD EPYC).", "HSE06 band edges of a bulk crystal in our DFT code, 2 runs (2 to 8 atoms): 5 to 9 s each on 16 vCPUs (AMD EPYC).", "r²SCAN+rVV10 relaxation of a slab in our DFT code, 5 runs (88 to 232 atoms): 115 to 1,245 s each on 16 vCPUs (AMD EPYC).", "r²SCAN+rVV10 single point of a slab in our DFT code, 5 runs (88 to 232 atoms): 45 to 664 s each on 16 vCPUs (AMD EPYC)."]}